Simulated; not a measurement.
{"reaction": "IrCl3 + N2O → IrOCl3 + N2", "what": "Oxidation in the gas: N2O gives its O to the metal.", "about": "One reaction of two uncharged molecules in the gas. The first is a precursor for atomic layer or chemical vapour deposition, a fragment of one or the product of its earlier exchanges, and the other a co-reactant, etchant, by-product or radical that it may meet. Such reactions run where doses overlap, and are only analogues of those on a surface. The reaction was listed by rule, so the same pair may react faster in another way, and its molecules may never have been made. Each is taken as a monomer, though some, such as BH3 and many of Al's, dimerise. Formulas show which atoms are joined, and no multiple bonds.", "method": {"program": "PySCF 2.15.1, in Gaussian basis sets with density fitting. Elements beyond Kr have scalar-relativistic core potentials, and lighter ones no relativity.", "search": "The learned potential OrbMol-v2 searched each molecule's shapes, conformers and spins. It sought the path from random guesses with the bonds half made, and by drawing the free molecules together, and followed each saddle down on both sides. Isomers of one complex are taken to interconvert freely.", "structures": "The lowest few forms of each molecule and the lowest path's saddles were relaxed in ωB97X-D3(BJ), in def2-TZVP with def2-SVP on C and H. So were that path's intermediates, and the reactants' complex and the deepest one where the potential binds them by over 34 kJ/mol, in one whole spin. That functional also gave the harmonic vibrations (by finite differences), the dipoles, the Mayer bond orders and the Hirshfeld charges, whose free atoms are spherical, spin-restricted Hartree–Fock ones.", "energies": "Single points on those structures in def2-TZVPD, with no counterpoise correction. ωB97M-V is the main method, and each molecule has the spin that is lowest in it. Open shells are unrestricted, and so is a singlet saddle, pair's complex or molecule with a partly filled d shell, where ωB97X-D3(BJ) finds that lower. Those states were tested for stability only in that functional, from which the others start. The d⁰ molecules of Cr, Ru and Os were tested too, unless a doubt says otherwise, but are taken as open shells only where all four functionals prefer that by 8 kJ/mol or more, since exact exchange favours it. Other singlet molecules are restricted and untested. r²SCAN has no exact exchange, and usually puts barriers too low. Spin–orbit coupling is left out, but for the levels of free O, OH and halogen atoms, which are from separate first-order PBE0 runs in our DFT code.", "CCSD(T)": "On restricted Hartree–Fock orbitals with a frozen core, in def2-TZVPP, plus MP2's change on going to def2-QZVPP. It isn't extrapolated to a complete basis. Transition metals' outer s and p shells, and the d shells of Ga to Br and In to I, are correlated in these valence bases with no counterpoise correction, which overbinds their saddles and complexes (by up to 26 kJ/mol, or 39%, in a few tests in MP2).", "thermal_terms": "Ideal gases at 1 bar, of rigid rotors with unscaled harmonic vibrations, each in one conformer. The entropy of modes under about 100 cm⁻¹ is damped by Grimme's formula. All the methods share these terms.", "rates": "Transition-state theory from the free reactants over each saddle, with Eckart's tunnelling. That is in series with their meeting, as hard spheres 5 Å across, and with the products' parting, by detailed balance with such a meeting (or for a single product, with its falling apart at kT/h). They're forward rates, in the limit of high pressure, with any complex in a steady state. An error of 10 kJ/mol changes one eightfold at 300 °C. The shared entropies' error can be tenfold too, and isn't in the spread."}, "known_errors": ["Against measurements on small molecules, ωB97M-V missed three of our five marks. Its reaction enthalpies are off by 7 kJ/mol on average (8%) in 27 cases with no transition metal, which passed, and by 20 (24%) in 14 with one, which missed. Its 16 rates of abstraction are off threefold on average, which passed. Its 12 other rates are off twentyfold, and their changes between like cases by 106%, which missed. The worst are its only two of transition metals: Ti(NMe2)4 with NH3 is ten million times too slow, for no known reason, and Fe(CO)4 with H2, which changes spin, 20,000 times too fast. Its 20 activation energies are off by 7 kJ/mol (42%), which missed. In that order CCSD(T), which lacks that Ti case, is off by 6%, 16%, elevenfold, eightfold and 21%. Four more cases have no calculated rate. Nearly all the rates are of silanes and germanes, and none is of Mo, W, Ru, Rh or Ir, nor of an exchange between centres, a silylation, an addition to an oxo or a transfer of O.", "In 47 random cases with a rate, most of them small, a separate search from other random starts gave one over ten times higher in 1 (2%), by 300,000 times, and over ten times lower in 2.", "DFT refines only the potential's lowest saddle for a stage, unless that fails. "], "molecules": {"IrCl3": {"spin": "triplet", "other_spins_over_it_kJ_mol": {"singlet": {"ωB97M-V": 14.1, "PW6B95-D3(BJ)": 18.3, "PBE0-D3(BJ)": 24.4, "r²SCAN-D4": 32.8}}, "charges_e": ["Ir +0.28"], "dipole_D": 1.08, "symmetry_number": 2}, "N2O": {"spin": "singlet", "reacting_bonds": ["N–O 1.18 Å, order 1.74"], "charges_e": ["N +0.22"], "dipole_D": 0.16, "symmetry_number": 1}, "IrOCl3": {"spin": "singlet", "reacting_bonds": ["Ir–O 1.66 Å, order 1.86"], "charges_e": ["Ir +0.51"], "dipole_D": 0.67, "symmetry_number": 3}, "N2": {"spin": "singlet", "dipole_D": 0.0, "symmetry_number": 2}}, "reaction_enthalpy_at_298_K_kJ_mol": {"ωB97M-V": -197.1, "PW6B95-D3(BJ)": -179.0, "PBE0-D3(BJ)": -164.4, "r²SCAN-D4": -182.8, "CCSD(T)": -235.0, "range": "70.6 kJ/mol, 37% of their mean size", "signs": "agree"}, "of_which_zero_point_kJ_mol": -6.2, "reaction_entropy_at_298_K_J_mol_K": -21.3, "ωB97M-V_reaction_free_energy_at_1_bar_kJ_mol": {"100 °C": -189.1, "200 °C": -187.0, "300 °C": -185.0, "400 °C": -183.0}, "paths": [{"whole_spin": "singlet", "tries": 616, "path": "The lowest found. A lower one may exist.", "stages": [{"saddle_between": "the reactants' complex and the products' complex, by descents in DFT", "imaginary_mode_cm-1": "792i", "enthalpy_over_the_free_reactants_at_298_K_kJ_mol": {"ωB97M-V": 76.6, "PW6B95-D3(BJ)": 86.6, "PBE0-D3(BJ)": 95.3, "r²SCAN-D4": 73.2, "CCSD(T)": 61.4, "range": "33.9 kJ/mol, 43% of their mean size", "signs": "agree"}, "of_which_zero_point_kJ_mol": -5.1, "entropy_at_298_K_J_mol_K": -147.2, "parting": ["N–O 1.55 Å, order 0.61"], "forming": ["Ir–O 1.90 Å, order 0.88"], "other_bonds_between_the_two": ["Ir–N 3.00 Å, order 0.13"], "charge_on_the_first_reactants_atoms_e": -0.08, "structure_Å": "Ir 0.00 0.00 0.00; Cl 1.23 0.88 -1.59; Cl 0.72 0.28 2.09; Cl 0.62 -2.11 -0.17; N -1.30 -0.41 -3.86; N -1.01 -0.22 -2.82; O -1.36 -0.26 -1.31"}]}, {"whole_spin": "triplet", "tries": 616, "path": "The lowest found. A lower one may exist.", "stages": [{"saddle_between": "the reactants' complex and the products' complex, by descents in DFT", "imaginary_mode_cm-1": "841i", "enthalpy_over_the_free_reactants_at_298_K_kJ_mol": {"ωB97M-V": 49.5, "PW6B95-D3(BJ)": 52.0, "PBE0-D3(BJ)": 52.8, "r²SCAN-D4": 13.0, "CCSD(T)": 31.1, "range": "39.8 kJ/mol, 100% of their mean size", "signs": "agree"}, "of_which_zero_point_kJ_mol": -4.6, "entropy_at_298_K_J_mol_K": -139.6, "parting": ["N–O 1.57 Å, order 0.61"], "forming": ["Ir–O 1.87 Å, order 0.98"], "charge_on_the_first_reactants_atoms_e": -0.11, "spin_on_them": 2.09, "structure_Å": "Ir 0.00 0.00 0.00; Cl 1.25 -0.84 1.66; Cl -0.13 -2.05 -0.84; Cl -1.37 0.91 -1.50; N -0.70 3.97 0.10; N -0.51 2.89 0.08; O 0.27 1.70 0.74"}], "lowest_complexes_found": [{"what": "the products' complex", "enthalpy_over_the_free_reactants_at_298_K_kJ_mol": {"ωB97M-V": -128.3, "PW6B95-D3(BJ)": -119.3, "PBE0-D3(BJ)": -108.7, "r²SCAN-D4": -133.3, "range": "24.6 kJ/mol, 20% of their mean size", "signs": "agree"}, "entropy_at_298_K_J_mol_K": -83.4, "parting": ["N–O 5.75 Å, order 0.00"], "forming": ["Ir–O 1.69 Å, order 1.83"], "other_bonds_between_the_two": ["Cl–O 3.54 Å, order 0.14", "Cl–O 3.53 Å, order 0.14"], "charge_on_the_first_reactants_atoms_e": 0.19, "spin_on_them": 1.49}, {"what": "the reactants' complex", "enthalpy_over_the_free_reactants_at_298_K_kJ_mol": {"ωB97M-V": -45.6, "PW6B95-D3(BJ)": -33.2, "PBE0-D3(BJ)": -32.8, "r²SCAN-D4": -35.5, "range": "12.8 kJ/mol, 35% of their mean size", "signs": "agree"}, "entropy_at_298_K_J_mol_K": -134.0, "parting": ["N–O 1.20 Å, order 1.44"], "forming": ["Ir–O 2.26 Å, order 0.22"], "charge_on_the_first_reactants_atoms_e": -0.19, "spin_on_them": 1.99}]}], "rates": {"whole_spin": "triplet", "°C": [100, 200, 300, 400], "log10_rate_constant_cm3_per_molecule_and_s": {"ωB97M-V": [-20.5, -18.9, -17.8, -17.0], "PW6B95-D3(BJ)": [-20.8, -19.2, -18.0, -17.2], "PBE0-D3(BJ)": [-20.9, -19.3, -18.1, -17.3], "r²SCAN-D4": [-15.4, -14.9, -14.5, -14.2], "CCSD(T)": [-17.9, -16.9, -16.1, -15.6], "range": [5.5, 4.4, 3.6, 3.1]}, "ωB97M-V_log10_chance_per_collision": [-11.0, -9.5, -8.5, -7.7], "ωB97M-V_limited_at_300_°C_by": "a saddle", "ωB97M-V_tunnelling_factor_at_the_highest_saddle": [1.6, 1.3, 1.2, 1.2]}, "doubts": ["An open 5d shell has strong spin–orbit coupling, which is left out, and can move these energies by tens of kJ/mol.", "N2O's saddles are easily missed. In 49 such reactions of carbonyls, half as many tries again raised three rates (6%) by two to six powers of ten, so a far faster path may exist.", "Some of these results are doubtful; see the notes after them."], "notes_on_the_results": {"doubts": ["CCSD(T) is unsure for the triplet saddle, whose T1 diagnostic is 0.049.", "The rate is the triplet path's, which the products in their lowest spins can reach only by a change of spin. That crossing wasn't calculated, and can make it far slower, unless they can first form in that spin at little cost."]}, "run_times": ["search over shapes, conformers and spins, with the learned potential OrbMol-v2, 4 runs (2 to 5 atoms): 12 to 30 s each on 4 vCPUs (AMD EPYC, Intel Xeon).", "ωB97X-D3(BJ) relaxations and vibrations, and single points in four functionals, in PySCF, 2 runs (4 to 5 atoms): 2,136 to 2,338 s each on 16 vCPUs (AMD EPYC).", "ωB97X-D3(BJ) relaxations and vibrations, and single points in four functionals, in PySCF, 2 runs (2 to 3 atoms): 9 to 39 s each on 4 vCPUs (AMD EPYC).", "search for a reaction's path, with the learned potential OrbMol-v2, 6 runs (7 atoms): 192 to 319 s each on 16 vCPUs (AMD EPYC, Intel Xeon).", "ωB97X-D3(BJ) saddle search and vibrations, and single points in four functionals, in PySCF, 2 runs (7 atoms): 1,231 to 2,390 s each on 8 vCPUs (AMD EPYC).", "CCSD(T) in a triple-zeta basis, and MP2 in that and a quadruple-zeta one, in PySCF, 2 runs (7 atoms): 1,089 to 6,977 s each on 16 vCPUs (AMD EPYC).", "ωB97X-D3(BJ) relaxation of a complex, its vibrations, and single points in four functionals, in PySCF, 2 runs (7 atoms): 1,577 to 1,886 s each on 8 vCPUs (AMD EPYC).", "CCSD(T) in a triple-zeta basis, and MP2 in that and a quadruple-zeta one, in PySCF, 2 runs (4 to 5 atoms): 410 to 628 s each on 8 vCPUs (AMD EPYC).", "CCSD(T) in a triple-zeta basis, and MP2 in that and a quadruple-zeta one, in PySCF, 2 runs (2 to 3 atoms): 11 to 19 s each on 4 vCPUs (AMD EPYC)."]}